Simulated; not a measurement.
{"formula": "SrNi3Au2", "space_group": "P6/mmm", "property": "magnetic ground state among collinear orders", "method": {"name": "r²SCAN", "program": "dft", "known_error": "On metals of V to Ni other than oxides and halides in our tests, it told rightly whether a magnet has a net moment or is an antiferromagnet in 82 of 96, made strong magnets' net moments 14% too large on average, and gave moments to 13 of 22 that have no magnetic order. Its competing phases and elements may have used any of our builds. Put on one zero, their energies agreed within 0.13 meV per atom in nine of ten, but about one magnetic run in fifty ended in another state."}, "notes": ["The moments are spins alone, and a site's is that within a sphere whose radius is about 0.4 of its atom's shortest bond.", "The values with spin–orbit coupling rest on a further run, with no atom moved and the spins started along c. All the others leave it out.", "Moments that are too large can reverse the polarisation's sign, as they do in iron.", "In our tests r²SCAN made most magnetic metals' net moments too large, a few by over half. A weak moment can be several times too large, and even a large one may not be real."], "caution": "Some of these results are doubtful; see the notes after them.", "values": {"magnetic_order": "ferromagnetic", "kind_of_order_is_decided_in_this_method": true, "net_moment_μB_per_formula_unit": 1.5, "magnetisation_T": 0.17, "site_moments_μB": {"Ni": 0.58, "Au": 0.03}, "spin_polarisation_at_fermi_level_percent": -64, "with_spin_orbit": {"sizes_of_spin_moments_μB": {"Ni": 0.53}, "net_spin_moment_μB_per_formula_unit": 1.37}, "without_it_on_the_same_k_points": {"sizes_of_spin_moments_μB": {"Ni": 0.52}, "net_spin_moment_μB_per_formula_unit": 1.34}, "list_of_orders": [{"order": "parallel spins", "energy_meV_per_magnetic_atom": 0}, {"order": "spins opposed in 1/3 of the Ni–Ni pairs at 2.65 Å, 2/3 at 4.19 Å and 4/9 at 5.31 Å", "energy_meV_per_magnetic_atom": 5.9}, {"order": "spins opposed in 1/3 of the Ni–Ni pairs at 2.65 Å, none at 4.19 Å and 2/3 at 5.31 Å", "energy_meV_per_magnetic_atom": 25}, {"order": "spins opposed in none of the Ni–Ni pairs at 2.65 Å, all at 4.19 Å and none at 5.31 Å (0.2 to 0.6 μB on Ni)", "energy_meV_per_magnetic_atom": 30}]}, "structure": {"cell": {"a": 5.309, "c": 4.193}, "sites": [["Sr", "1a", 0, 0, 0], ["Ni", "3g", 0.5, 0, 0.5], ["Au", "2c", "1/3", "2/3", 0]], "relaxed_in": "r²SCAN", "starting_structure": "a guess, made by putting other elements into a known structure and scaling its cell"}, "ground_state": {"method": "r²SCAN", "program": "dft", "energy_above_hull_meV_per_atom": 209}, "notes_on_the_results": {"notes": ["By their coarse meshes of k-points, the list's energies can be several meV off.", "The polarisation is averaged over about 0.1 eV, and is negative since it favours the minority spin.", "This is the lowest state found from nine collinear starts. The list's distances and energies, per Ni, are from rougher runs with fewer k-points, on the structure relaxed from parallel spins. With the two compared states relaxed and with the full k-points, the best other state lies 5.4 meV per Ni higher. The list leaves out further states, from +33 up."]}}